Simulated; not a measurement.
{"series": "The ideal strength of B2 crystals in shear on (1 1 0) along [1 -1 1]", "what_changes": "the crystal", "about": "These values are gathered from the members' own records, and the series may have further members that aren't given here. A pair of members is compared in the methods that have both. The methods disagree on it if two put it in opposite orders, each by more than any stated margin, and it's otherwise too close to tell if one is within that margin. Signs are counted likewise. A percentage is null where the mean size is within the margin. Agreement between methods doesn't show that they're right.", "quantities": [{"quantity": "the peak stress, in GPa", "methods_and_checks": ["The ideal strength is the first peak of the true stress against the engineering strain, along a path that keeps the cell's periodicity and the symmetry that the load leaves. It is an upper bound for a crystal with no defects, and real ones usually fail far below it. Each functional followed its own path in VASP 6.6.1 (a patched build). On the cases calculated so far, the main method missed its check against published measurements, most of them taken from abstracts or at second hand: a crystal's lowest limit in shear differed from the stress at an indenter's first pop-in by 38% (1.9 GPa) at the median of 22 crystals, and was the higher in 12, and the order was right in 83% of the pairs whose measurements differ by over 30%."], "members": [{"member": "B2 FeAl", "note": "In r²SCAN the path becomes unstable at about 7.0% strain and 6.36 GPa, which is 35% of its highest stress, by a soft phonon at q = (0.5, 0.5, 0). Beyond that the crystal would leave this path. It may fail there, or turn into a less symmetric form that carries more, which wasn't followed. r²SCAN gives the unstrained FeAl moments of up to 0.84 μB, which lower it by 41 meV an atom. It isn't a ferromagnet, so that was taken as the functional's error, and its own atoms were given no moments. At the highest stress, r²SCAN has a state with moments of up to 1.82 μB that is 262.3 meV an atom lower. On the same structure its stress is about 1.9 GPa, against 18.0 without spin.", "r2SCAN": 18.0, "PBEsol": 14.8, "RPBE": 13.3}, {"member": "B2 CoAl", "note": "At the highest stress, r²SCAN has a state with moments of up to 0.39 μB that is 5.9 meV an atom lower. On the same structure its stress is about 18.6 GPa, against 16.2 without spin. That order isn't included.", "r2SCAN": 16.2, "PBEsol": 13.9, "RPBE": 12.4}, {"member": "B2 CoFe", "PBEsol": 7.79, "r2SCAN": 13.5, "RPBE": 8.47}, {"member": "B2 NiAl", "r2SCAN": 9.47, "PBEsol": 9.25, "RPBE": 8.1}, {"member": "B2 CuBe", "note": "In r²SCAN the structure changes abruptly, or the stress dips, just past 19.2% strain and 5.17 GPa, so its highest stress may be another form's.", "r2SCAN": 5.49, "PBEsol": 5.69, "RPBE": 5.06}, {"member": "B2 CuZn", "note": "The peak in r²SCAN, PBEsol and RPBE is under 1.5 GPa. The k-mesh can move a metal's stress by a few tenths of a GPa, so it is rough, and may be a ripple that hides a later peak.", "r2SCAN": 0.7, "PBEsol": 0.48, "RPBE": 0.41}, {"member": "B2 CuPd", "note": "In r²SCAN the path becomes unstable at about 4.5% strain and 1.0 GPa, which is 71% of its highest stress, by a soft phonon at q = (0.5, 0, 0.5). Beyond that the crystal would leave this path. It may fail there, or turn into a less symmetric form that carries more, which wasn't followed. The peak in r²SCAN, PBEsol and RPBE is under 1.5 GPa. The k-mesh can move a metal's stress by a few tenths of a GPa, so it is rough, and may be a ripple that hides a later peak.", "r2SCAN": 1.41, "PBEsol": 1.29, "RPBE": 1.06}, {"member": "B2 RuAl", "note": "In r²SCAN the path becomes unstable at about 18.4% strain and 16.8 GPa, which is 88% of its highest stress, by a soft phonon at q = (0.5, 0.5, 0). Beyond that the crystal would leave this path. It may fail there, or turn into a less symmetric form that carries more, which wasn't followed.", "r2SCAN": 19.1, "PBEsol": 17.9, "RPBE": 16.1}, {"member": "B2 RuSi", "note": "In r²SCAN the path becomes unstable at about 12.2% strain and 15.6 GPa, which is 82% of its highest stress, by a soft phonon at q = (0, 0.5, 0.5). Beyond that the crystal would leave this path. It may fail there, or turn into a less symmetric form that carries more, which wasn't followed.", "r2SCAN": 19.0, "PBEsol": 18.6, "RPBE": 16.2}, {"member": "B2 RuGa", "note": "In r²SCAN the path becomes unstable at about 12.4% strain and 10.2 GPa, which is 75% of its highest stress, by a soft phonon at q = (0, 0.5, 0). Beyond that the crystal would leave this path. It may fail there, or turn into a less symmetric form that carries more, which wasn't followed.", "r2SCAN": 13.6, "PBEsol": 13.0, "RPBE": 10.7}, {"member": "B2 RhAl", "r2SCAN": 14.3, "PBEsol": 13.6, "RPBE": 12.1}], "agreement": {"margin": 0.2, "all methods": {"on_each_member's_sign": {"agree": 11, "disagree": 0}, "on_each_pair's_order": {"agree": 52, "disagree": 1, "too_close_to_tell": 2}}, "PBEsol against r2SCAN": {"on_each_member's_sign": {"agree": 11, "disagree": 0}, "on_each_pair's_order": {"agree": 52, "disagree": 1, "too_close_to_tell": 2}, "mean_difference": -1.32, "mean_absolute_difference_as_percent_of_the_mean_size": 11.4, "mean_absolute_difference_in_changes_between_members_as_percent_of_their_mean_size": 23.5}, "RPBE against r2SCAN": {"on_each_member's_sign": {"agree": 11, "disagree": 0}, "on_each_pair's_order": {"agree": 53, "disagree": 0, "too_close_to_tell": 2}, "mean_difference": -2.44, "mean_absolute_difference_as_percent_of_the_mean_size": 20.5, "mean_absolute_difference_in_changes_between_members_as_percent_of_their_mean_size": 25.8}}}, {"quantity": "the strain at the peak, in per cent", "methods_and_checks": ["The ideal strength is the first peak of the true stress against the engineering strain, along a path that keeps the cell's periodicity and the symmetry that the load leaves. It is an upper bound for a crystal with no defects, and real ones usually fail far below it. Each functional followed its own path in VASP 6.6.1 (a patched build). On the cases calculated so far, the main method missed its check against published measurements, most of them taken from abstracts or at second hand: a crystal's lowest limit in shear differed from the stress at an indenter's first pop-in by 38% (1.9 GPa) at the median of 22 crystals, and was the higher in 12, and the order was right in 83% of the pairs whose measurements differ by over 30%."], "members": [{"member": "B2 FeAl", "note": "In r²SCAN the path becomes unstable at about 7.0% strain and 6.36 GPa, which is 35% of its highest stress, by a soft phonon at q = (0.5, 0.5, 0). Beyond that the crystal would leave this path. It may fail there, or turn into a less symmetric form that carries more, which wasn't followed. r²SCAN gives the unstrained FeAl moments of up to 0.84 μB, which lower it by 41 meV an atom. It isn't a ferromagnet, so that was taken as the functional's error, and its own atoms were given no moments. At the highest stress, r²SCAN has a state with moments of up to 1.82 μB that is 262.3 meV an atom lower. On the same structure its stress is about 1.9 GPa, against 18.0 without spin.", "r2SCAN": 26.2, "PBEsol": 21.0, "RPBE": 22.1}, {"member": "B2 CoAl", "note": "At the highest stress, r²SCAN has a state with moments of up to 0.39 μB that is 5.9 meV an atom lower. On the same structure its stress is about 18.6 GPa, against 16.2 without spin. That order isn't included.", "r2SCAN": 24.5, "PBEsol": 31.5, "RPBE": 31.5}, {"member": "B2 CoFe", "PBEsol": 16.2, "r2SCAN": 21.0, "RPBE": 17.5}, {"member": "B2 NiAl", "r2SCAN": 33.9, "PBEsol": 33.9, "RPBE": 35.0}, {"member": "B2 CuBe", "note": "In r²SCAN the structure changes abruptly, or the stress dips, just past 19.2% strain and 5.17 GPa, so its highest stress may be another form's.", "r2SCAN": 26.2, "PBEsol": 27.0, "RPBE": 26.2}, {"member": "B2 CuZn", "note": "The peak in r²SCAN, PBEsol and RPBE is under 1.5 GPa. The k-mesh can move a metal's stress by a few tenths of a GPa, so it is rough, and may be a ripple that hides a later peak.", "r2SCAN": 5.2, "PBEsol": 4.9, "RPBE": 4.4}, {"member": "B2 CuPd", "note": "In r²SCAN the path becomes unstable at about 4.5% strain and 1.0 GPa, which is 71% of its highest stress, by a soft phonon at q = (0.5, 0, 0.5). Beyond that the crystal would leave this path. It may fail there, or turn into a less symmetric form that carries more, which wasn't followed. The peak in r²SCAN, PBEsol and RPBE is under 1.5 GPa. The k-mesh can move a metal's stress by a few tenths of a GPa, so it is rough, and may be a ripple that hides a later peak.", "r2SCAN": 11.4, "PBEsol": 8.8, "RPBE": 9.6}, {"member": "B2 RuAl", "note": "In r²SCAN the path becomes unstable at about 18.4% strain and 16.8 GPa, which is 88% of its highest stress, by a soft phonon at q = (0.5, 0.5, 0). Beyond that the crystal would leave this path. It may fail there, or turn into a less symmetric form that carries more, which wasn't followed.", "r2SCAN": 24.5, "PBEsol": 24.5, "RPBE": 24.5}, {"member": "B2 RuSi", "note": "In r²SCAN the path becomes unstable at about 12.2% strain and 15.6 GPa, which is 82% of its highest stress, by a soft phonon at q = (0, 0.5, 0.5). Beyond that the crystal would leave this path. It may fail there, or turn into a less symmetric form that carries more, which wasn't followed.", "r2SCAN": 19.8, "PBEsol": 19.7, "RPBE": 21.0}, {"member": "B2 RuGa", "note": "In r²SCAN the path becomes unstable at about 12.4% strain and 10.2 GPa, which is 75% of its highest stress, by a soft phonon at q = (0, 0.5, 0). Beyond that the crystal would leave this path. It may fail there, or turn into a less symmetric form that carries more, which wasn't followed.", "r2SCAN": 21.0, "PBEsol": 21.0, "RPBE": 21.0}, {"member": "B2 RhAl", "r2SCAN": 28.0, "PBEsol": 28.0, "RPBE": 28.0}], "agreement": {"margin": 2.0, "all methods": {"on_each_member's_sign": {"agree": 11, "disagree": 0}, "on_each_pair's_order": {"agree": 41, "disagree": 1, "too_close_to_tell": 13}}, "PBEsol against r2SCAN": {"on_each_member's_sign": {"agree": 11, "disagree": 0}, "on_each_pair's_order": {"agree": 41, "disagree": 1, "too_close_to_tell": 13}, "mean_difference": -0.473, "mean_absolute_difference_as_percent_of_the_mean_size": 8.6, "mean_absolute_difference_in_changes_between_members_as_percent_of_their_mean_size": 37.8}, "RPBE against r2SCAN": {"on_each_member's_sign": {"agree": 11, "disagree": 0}, "on_each_pair's_order": {"agree": 41, "disagree": 1, "too_close_to_tell": 13}, "mean_difference": -0.0818, "mean_absolute_difference_as_percent_of_the_mean_size": 8.1, "mean_absolute_difference_in_changes_between_members_as_percent_of_their_mean_size": 34.8}}}]}